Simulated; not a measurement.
{"material": "RuSb", "structure_type": "space group Pnma", "space_group": "Pnma (62)", "method": "Plane-wave PAW DFT, on a perfect, fully ordered crystal. r²SCAN, PBEsol and RPBE each relaxed it at 0 K within its space group, and searched its primitive cell for a lower electronic or magnetic state. Each keeps its own lattice. The main method is r²SCAN, whose lattice and moments any further method takes, with no such search. Spin–orbit coupling is left out unless it's named. The values are thermal means at 295 K over the interpolated bands' Fermi surface, of both spins. ρλ is the resistivity times the mean free path if every state has the same path, and at equal specularity and reflection a lower one usually means that walls and grain boundaries cost less. Its mean is that of the mean conductivity. The ballistic conductance is per area of the named plane. Sheets are counted in the double-zone scheme where the space group sticks bands together. A separate HSE06 run did search for a lower state, and the doubts give its result. These values have no lab check of their own.", "conventional_cell_by_method": {"r²SCAN": {"a_A": 5.8756, "b_A": 3.821, "c_A": 6.5948}, "PBEsol": {"a_A": 5.8366, "b_A": 3.8247, "c_A": 6.5008}, "RPBE": {"a_A": 5.9299, "b_A": 3.8952, "c_A": 6.6477}}, "primitive_cell_in_r²SCAN": {"vectors_A": [[5.8756, 0.0, 0.0], [0.0, 3.821, 0.0], [0.0, 0.0, 6.5948]], "fractional_sites": [["Ru", 0.0048, 0.25, 0.2074], ["Ru", 0.4952, 0.75, 0.7074], ["Ru", 0.9952, 0.75, 0.7926], ["Ru", 0.5048, 0.25, 0.2926], ["Sb", 0.2004, 0.25, 0.5827], ["Sb", 0.2996, 0.75, 0.0827], ["Sb", 0.7996, 0.75, 0.4173], ["Sb", 0.7004, 0.25, 0.9173]]}, "doubts": ["Some of these results are doubtful; see the notes after them."], "by_method": {"r²SCAN": {"rho_lambda_1e-16_ohm_m2": {"along a": 15.6, "along b": 9.2, "along c": 14.0, "mean": 12.3}, "ballistic_conductance_1e15_S_m2": {"(001)": 0.554, "(100)": 0.536, "(010)": 0.692, "(110)": 0.68, "(101)": 0.515, "(011)": 0.7, "(111)": 0.664, "mean over all planes": 0.61}, "area_of_both_spins_per_A2": 24.9, "mean_speed_1e5_m_s": 3.65, "states_per_eV_and_atom": 0.995}, "PBEsol": {"rho_lambda_1e-16_ohm_m2": {"along a": 16.3, "along b": 8.46, "along c": 13.4, "mean": 11.8}, "ballistic_conductance_1e15_S_m2": {"(001)": 0.579, "(100)": 0.527, "(010)": 0.745, "(110)": 0.715, "(101)": 0.524, "(011)": 0.745, "(111)": 0.7, "mean over all planes": 0.636}, "area_of_both_spins_per_A2": 25.9, "mean_speed_1e5_m_s": 3.22, "states_per_eV_and_atom": 1.19}, "RPBE": {"rho_lambda_1e-16_ohm_m2": {"along a": 15.9, "along b": 9.13, "along c": 14.1, "mean": 12.3}, "ballistic_conductance_1e15_S_m2": {"(001)": 0.554, "(100)": 0.528, "(010)": 0.697, "(110)": 0.68, "(101)": 0.511, "(011)": 0.701, "(111)": 0.664, "mean over all planes": 0.609}, "area_of_both_spins_per_A2": 24.8, "mean_speed_1e5_m_s": 3.11, "states_per_eV_and_atom": 1.26}, "r²SCAN with spin–orbit coupling": {"rho_lambda_1e-16_ohm_m2": {"along a": 15.8, "along b": 9.34, "along c": 15.0, "mean": 12.7}, "ballistic_conductance_1e15_S_m2": {"(001)": 0.523, "(100)": 0.521, "(010)": 0.679, "(110)": 0.666, "(101)": 0.499, "(011)": 0.682, "(111)": 0.647, "mean over all planes": 0.592}, "area_of_both_spins_per_A2": 24.1, "mean_speed_1e5_m_s": 3.5, "states_per_eV_and_atom": 0.995}, "LAK": {"rho_lambda_1e-16_ohm_m2": {"along a": 15.6, "along b": 9.33, "along c": 14.5, "mean": 12.5}, "ballistic_conductance_1e15_S_m2": {"(001)": 0.538, "(100)": 0.529, "(010)": 0.679, "(110)": 0.672, "(101)": 0.505, "(011)": 0.688, "(111)": 0.654, "mean over all planes": 0.6}, "area_of_both_spins_per_A2": 24.5, "mean_speed_1e5_m_s": 3.78, "states_per_eV_and_atom": 0.927}, "TASK": {"rho_lambda_1e-16_ohm_m2": {"along a": 15.9, "along b": 9.12, "along c": 13.9, "mean": 12.3}, "ballistic_conductance_1e15_S_m2": {"(001)": 0.558, "(100)": 0.531, "(010)": 0.698, "(110)": 0.682, "(101)": 0.513, "(011)": 0.705, "(111)": 0.667, "mean over all planes": 0.611}, "area_of_both_spins_per_A2": 24.9, "mean_speed_1e5_m_s": 3.89, "states_per_eV_and_atom": 0.942}, "HSE06": {"rho_lambda_1e-16_ohm_m2": {"along a": 16.6, "along b": 9.75, "along c": 15.9, "mean": 13.3}, "ballistic_conductance_1e15_S_m2": {"(001)": 0.501, "(100)": 0.503, "(010)": 0.653, "(110)": 0.635, "(101)": 0.472, "(011)": 0.652, "(111)": 0.616, "mean over all planes": 0.564}, "area_of_both_spins_per_A2": 23.0, "mean_speed_1e5_m_s": 4.63, "states_per_eV_and_atom": 0.676}}, "mean_rho_lambda": {"range_across_methods_as_percent_of_their_mean": 12.0, "over_copper's_in_the_same_functional": {"r²SCAN": 1.87, "PBEsol": 1.81, "RPBE": 1.78, "r²SCAN with spin–orbit coupling": 1.92, "LAK": 1.9, "TASK": 1.87, "HSE06": 2.02}}, "sheets_in_r²SCAN_at_0_K_with_at_least_1_percent_of_the_area": [{"copies": 1, "form": "open", "percent_of_the_area": 55.0, "mean_speed_1e5_m_s": 3.25}, {"copies": 1, "form": "open", "percent_of_the_area": 37.0, "mean_speed_1e5_m_s": 3.95}, {"copies": 1, "form": "closed, around electrons", "percent_of_the_area": 7.1, "mean_speed_1e5_m_s": 5.19}], "percent_of_the_projected_states_within_0.1_eV_of_the_Fermi_level_in_r²SCAN": {"Ru s": 1, "Ru p": 2, "Ru d": 80, "Sb s": 2, "Sb p": 14, "Sb d": 1}, "notes_on_the_results": {"doubts": ["In HSE06 the program warned of a possible lower state, with a gap or unpaired spins, though true metals can get that warning too. A search of the primitive cell found one 0.85 meV an atom lower, with moments of up to 0.25 µB. All other HSE06 values here are of the higher state. In HSE06 the lower one's mean ρλ is 15.5e-16 Ω m², or 1.17 times the higher one's. Hybrids tend to overstate metals' magnetism, and no finer mesh was tried, so the real crystal may have no such state."]}, "run_times": ["r²SCAN relaxation of the crystal, with a search for lower electronic states, in the DFT code (8 atoms): 89 s on 32 vCPUs (AMD EPYC).", "PBEsol relaxation of the crystal, with a search for lower electronic states, in the DFT code (8 atoms): 107 s on 32 vCPUs (Intel Xeon).", "RPBE relaxation of the crystal, with a search for lower electronic states, in the DFT code (8 atoms): 121 s on 32 vCPUs (AMD EPYC 9755).", "r²SCAN Fermi surface, in the DFT code (8 atoms): 47 s on 16 vCPUs (AMD EPYC 9755).", "PBEsol Fermi surface, in the DFT code (8 atoms): 18 s on 16 vCPUs (Intel Xeon 6975P-C).", "RPBE Fermi surface, in the DFT code (8 atoms): 18 s on 16 vCPUs (Intel Xeon 6975P-C).", "r²SCAN with spin–orbit coupling Fermi surface, in the DFT code (8 atoms): 119 s on 16 vCPUs (Intel Xeon Platinum 8488C).", "LAK Fermi surface, in the DFT code (8 atoms): 30 s on 16 vCPUs (Intel Xeon 6975P-C).", "TASK Fermi surface, in the DFT code (8 atoms): 39 s on 16 vCPUs (Intel Xeon Platinum 8488C).", "HSE06 Fermi surface, in the DFT code (8 atoms): 65 s on 16 vCPUs (Intel Xeon 6975P-C).", "HSE06 Fermi surface after a search for lower electronic states, in the DFT code (8 atoms): 1,824 s on 16 vCPUs (AMD EPYC 9755)."]}